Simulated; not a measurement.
{"series": "Wet etching by water, helped by F⁻, with 3 further water molecules: Si–SiH₃, with OH or SiH₃ on the centre", "what_changes": "the number of SiH₃ groups on the centre", "about": "These values are gathered from the members' own records, and the series may have further members that aren't given here. A pair of members is compared in the methods that have both. The methods disagree on it if two put it in opposite orders, each by more than any stated margin, and it's otherwise too close to tell if one is within that margin. Signs are counted likewise. A percentage is null where the mean size is within the margin. Agreement between methods doesn't show that they're right.", "quantities": [{"quantity": "the free-energy barrier at 25 °C, in kJ/mol, as the largest rise from the separate reactants, their complex or an intermediate", "methods_and_checks": ["Each cluster is a free molecule, whose name gives the bond that breaks after a dash, or as atoms 1 and 2 of its SMILES, and one step's rate isn't a film's etch rate. The functionals' values are def2-TZVPD single points by PySCF 2.15.1, in SMD water unless another continuum is named, on B3LYP-D4's structures, which a learned potential proposed, and with B3LYP-D4's vibrations. Any CCSD(T) is Psi4 1.11's DLPNO, with MP2's correction to the basis limit and ωB97M-V's solvation. The separate reactants are the cluster alone, and the etchant with its waters, each at 1 mol/L but for water, which is pure. Every method's barrier is along the path whose top is the lowest found by ωB97M-V, though it may start from a minimum beside that path, and every method's highest free energy is on that same path, which needn't be the lowest by the other methods. These calculations missed their check against measurements. ωB97M-V's barriers are 13 kJ/mol (17%) off on average for molecules in water, and order 49 of 53 clearly different pairs rightly, but its differences are about as far off as the measured ones are large. Against films' etch rates it's 27 kJ/mol (30%) off for Si, Ge and their compounds, and 44 (54%) too low for metals' oxides. It orders only 24 of 35 clear pairs of films rightly, and wrongly makes nitride faster than silica in dilute HF, and Ge slower than Si in H₂O₂.", "Water's own path also runs in such a bath, so a barrier above water's doesn't mean that this etchant slows the step."], "members": [{"member": "Si(OH)₃–SiH₃", "note": "Associative.", "ωB97M-V": 89.3, "PBE0-D3(BJ)": 87.7, "r²SCAN-D4": 83.8, "LC-ωPBE-D3(BJ)": 108.6, "CCSD(T)": 100.6, "ωB97M-V in C-PCM": 73.4}, {"member": "Si(SiH₃)(OH)₂–SiH₃", "note": "Associative.", "ωB97M-V": 88.0, "PBE0-D3(BJ)": 88.8, "r²SCAN-D4": 83.3, "LC-ωPBE-D3(BJ)": 101.5, "CCSD(T)": 96.5, "ωB97M-V in C-PCM": 78.5}, {"member": "Si(SiH₃)₂(OH)–SiH₃", "note": "Direct.", "ωB97M-V": 100.3, "PBE0-D3(BJ)": 103.4, "r²SCAN-D4": 100.4, "LC-ωPBE-D3(BJ)": 120.9, "ωB97M-V in C-PCM": 88.2}], "agreement": {"margin": 4.0, "all methods": {"on_each_member's_sign": {"agree": 3, "disagree": 0}, "on_each_pair's_order": {"agree": 2, "disagree": 1}}, "PBE0-D3(BJ) against ωB97M-V": {"on_each_member's_sign": {"agree": 3, "disagree": 0}, "on_each_pair's_order": {"agree": 2, "disagree": 0, "too_close_to_tell": 1}, "mean_difference": 0.767, "mean_absolute_difference_as_percent_of_the_mean_size": 2.0, "mean_absolute_difference_in_changes_between_members_as_percent_of_their_mean_size": 38.2}, "r²SCAN-D4 against ωB97M-V": {"on_each_member's_sign": {"agree": 3, "disagree": 0}, "on_each_pair's_order": {"agree": 2, "disagree": 0, "too_close_to_tell": 1}, "mean_difference": -3.37, "mean_absolute_difference_as_percent_of_the_mean_size": 3.7, "mean_absolute_difference_in_changes_between_members_as_percent_of_their_mean_size": 45.5}, "LC-ωPBE-D3(BJ) against ωB97M-V": {"on_each_member's_sign": {"agree": 3, "disagree": 0}, "on_each_pair's_order": {"agree": 2, "disagree": 0, "too_close_to_tell": 1}, "mean_difference": 17.8, "mean_absolute_difference_as_percent_of_the_mean_size": 19.2, "mean_absolute_difference_in_changes_between_members_as_percent_of_their_mean_size": 57.7}, "ωB97M-V in C-PCM against ωB97M-V": {"on_each_member's_sign": {"agree": 3, "disagree": 0}, "on_each_pair's_order": {"agree": 2, "disagree": 0, "too_close_to_tell": 1}, "mean_difference": -12.5, "mean_absolute_difference_as_percent_of_the_mean_size": 13.5, "mean_absolute_difference_in_changes_between_members_as_percent_of_their_mean_size": 52.0}, "CCSD(T) against ωB97M-V": {"on_each_member's_sign": {"agree": 2, "disagree": 0}, "on_each_pair's_order": {"agree": 0, "disagree": 0, "too_close_to_tell": 1}, "mean_difference": 9.9, "mean_absolute_difference_as_percent_of_the_mean_size": 11.2, "mean_absolute_difference_in_changes_between_members_as_percent_of_their_mean_size": null}}}, {"quantity": "the path's highest free energy above the separate reactants at 25 °C, in kJ/mol", "methods_and_checks": ["Each cluster is a free molecule, whose name gives the bond that breaks after a dash, or as atoms 1 and 2 of its SMILES, and one step's rate isn't a film's etch rate. The functionals' values are def2-TZVPD single points by PySCF 2.15.1, in SMD water unless another continuum is named, on B3LYP-D4's structures, which a learned potential proposed, and with B3LYP-D4's vibrations. Any CCSD(T) is Psi4 1.11's DLPNO, with MP2's correction to the basis limit and ωB97M-V's solvation. The separate reactants are the cluster alone, and the etchant with its waters, each at 1 mol/L but for water, which is pure. Every method's barrier is along the path whose top is the lowest found by ωB97M-V, though it may start from a minimum beside that path, and every method's highest free energy is on that same path, which needn't be the lowest by the other methods. These calculations missed their check against measurements. ωB97M-V's barriers are 13 kJ/mol (17%) off on average for molecules in water, and order 49 of 53 clearly different pairs rightly, but its differences are about as far off as the measured ones are large. Against films' etch rates it's 27 kJ/mol (30%) off for Si, Ge and their compounds, and 44 (54%) too low for metals' oxides. It orders only 24 of 35 clear pairs of films rightly, and wrongly makes nitride faster than silica in dilute HF, and Ge slower than Si in H₂O₂.", "Water's own path also runs in such a bath, so a barrier above water's doesn't mean that this etchant slows the step."], "members": [{"member": "Si(OH)₃–SiH₃", "ωB97M-V": 89.3, "PBE0-D3(BJ)": 87.7, "r²SCAN-D4": 83.8, "LC-ωPBE-D3(BJ)": 108.6, "CCSD(T)": 100.6, "ωB97M-V in C-PCM": 73.4}, {"member": "Si(SiH₃)(OH)₂–SiH₃", "ωB97M-V": 88.0, "PBE0-D3(BJ)": 88.8, "r²SCAN-D4": 83.3, "LC-ωPBE-D3(BJ)": 101.5, "CCSD(T)": 96.5, "ωB97M-V in C-PCM": 78.5}, {"member": "Si(SiH₃)₂(OH)–SiH₃", "ωB97M-V": 100.3, "PBE0-D3(BJ)": 103.4, "r²SCAN-D4": 100.4, "LC-ωPBE-D3(BJ)": 120.9, "ωB97M-V in C-PCM": 88.2}], "agreement": {"margin": 4.0, "all methods": {"on_each_member's_sign": {"agree": 3, "disagree": 0}, "on_each_pair's_order": {"agree": 2, "disagree": 1}}, "PBE0-D3(BJ) against ωB97M-V": {"on_each_member's_sign": {"agree": 3, "disagree": 0}, "on_each_pair's_order": {"agree": 2, "disagree": 0, "too_close_to_tell": 1}, "mean_difference": 0.767, "mean_absolute_difference_as_percent_of_the_mean_size": 2.0, "mean_absolute_difference_in_changes_between_members_as_percent_of_their_mean_size": 38.2}, "r²SCAN-D4 against ωB97M-V": {"on_each_member's_sign": {"agree": 3, "disagree": 0}, "on_each_pair's_order": {"agree": 2, "disagree": 0, "too_close_to_tell": 1}, "mean_difference": -3.37, "mean_absolute_difference_as_percent_of_the_mean_size": 3.7, "mean_absolute_difference_in_changes_between_members_as_percent_of_their_mean_size": 45.5}, "LC-ωPBE-D3(BJ) against ωB97M-V": {"on_each_member's_sign": {"agree": 3, "disagree": 0}, "on_each_pair's_order": {"agree": 2, "disagree": 0, "too_close_to_tell": 1}, "mean_difference": 17.8, "mean_absolute_difference_as_percent_of_the_mean_size": 19.2, "mean_absolute_difference_in_changes_between_members_as_percent_of_their_mean_size": 57.7}, "ωB97M-V in C-PCM against ωB97M-V": {"on_each_member's_sign": {"agree": 3, "disagree": 0}, "on_each_pair's_order": {"agree": 2, "disagree": 0, "too_close_to_tell": 1}, "mean_difference": -12.5, "mean_absolute_difference_as_percent_of_the_mean_size": 13.5, "mean_absolute_difference_in_changes_between_members_as_percent_of_their_mean_size": 52.0}, "CCSD(T) against ωB97M-V": {"on_each_member's_sign": {"agree": 2, "disagree": 0}, "on_each_pair's_order": {"agree": 0, "disagree": 0, "too_close_to_tell": 1}, "mean_difference": 9.9, "mean_absolute_difference_as_percent_of_the_mean_size": 11.2, "mean_absolute_difference_in_changes_between_members_as_percent_of_their_mean_size": null}}}]}